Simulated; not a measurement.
{"reaction": "Si(CH3)3(N(CH3)2) + Si(O)(OSiH3)2 → Si(CH3)3(OSi(OSiH3)2(N(CH3)2))", "site": "Si(O)(OSiH3)2 stands for a silanone, which is an Si=O. The surface is silica.", "what": "Addition across Si=O. It breaks Si–N, and makes Si–O and Si–N.", "about": "In area-selective deposition, unwanted growth often starts at a few sites or flaws of the surface that should stay bare. This is one first reaction at such a site, of a precursor, a fragment of one, an inhibitor, a co-reactant or a by-product. The second reactant is a small molecule that stands for one site of a surface, and its other groups only cap the bonds that would go on into the solid. It's free in the gas, so it lacks the solid's stiffness, crowding and neighbouring sites, and a cap that bends round and binds can set a value or a trend. Each molecule is taken as a monomer, though some dimerise, as many of Al's do. The entropies and rates are those of two free molecules, so they don't give a chance of sticking to a surface. The reaction was listed by rule, so the same pair may react faster in another way, and its molecules may never have been made. A complex may be held by a cap, and needn't be the lowest. Formulas show which atoms were joined at the start, and no multiple bonds.", "method": {"program": "PySCF 2.15.1, in Gaussian basis sets with density fitting. Elements beyond Kr have scalar-relativistic core potentials, and lighter ones no relativity.", "search": "The learned potential OrbMol-v2 searched each molecule's shapes, conformers and spins. It sought the path from random guesses with the bonds half made, and by drawing the free molecules together, and followed each saddle down on both sides. Isomers of one complex are taken to interconvert freely.", "structures": "The lowest few forms of each molecule and the lowest path's saddles were relaxed in ωB97X-D3(BJ), in def2-TZVP with def2-SVP on C and H. So were that path's intermediates, and the reactants' complex and the deepest one where the potential binds them by over 34 kJ/mol, in one whole spin. That functional also gave the harmonic vibrations (by finite differences), the dipoles, the Mayer bond orders and the Hirshfeld charges, whose free atoms are spherical, spin-restricted Hartree–Fock ones.", "energies": "Single points on those structures in def2-TZVPD, with no counterpoise correction. ωB97M-V is the main method, and each molecule has the spin that is lowest in it. Open shells are unrestricted, and so is a singlet saddle, pair's complex or molecule with a partly filled d shell, where ωB97X-D3(BJ) finds that lower. Those states were tested for stability only in that functional, from which the others start. The d⁰ molecules of Cr, Ru and Os were tested too, unless a doubt says otherwise, but are taken as open shells only where all four functionals prefer that by 8 kJ/mol or more, since exact exchange favours it. Other singlet molecules are restricted and untested. r²SCAN has no exact exchange, and usually puts barriers too low. Spin–orbit coupling is left out, but for the levels of free O, OH and halogen atoms, which are from separate first-order PBE0 runs in our DFT code.", "thermal_terms": "Ideal gases at 1 bar, of rigid rotors with unscaled harmonic vibrations, each in one conformer. The entropy of modes under about 100 cm⁻¹ is damped by Grimme's formula. All the methods share these terms.", "rates": "Transition-state theory from the free reactants over each saddle, with Eckart's tunnelling. That is in series with their meeting, as hard spheres 5 Å across, and with the products' parting, by detailed balance with such a meeting (or for a single product, with its falling apart at kT/h). They're forward rates, in the limit of high pressure, with any complex in a steady state. An error of 10 kJ/mol changes one eightfold at 300 °C. The shared entropies' error can be tenfold too, and isn't in the spread."}, "known_errors": ["Against measurements on small molecules, ωB97M-V missed three of our five marks. Its reaction enthalpies are off by 7 kJ/mol on average (8%) in 27 cases with no transition metal, which passed, and by 20 (24%) in 14 with one, which missed. Its 16 rates of abstraction are off threefold on average, which passed. Its 12 other rates are off twentyfold, and their changes between like cases by 106%, which missed. The worst are its only two of transition metals: Ti(NMe2)4 with NH3 is ten million times too slow, for no known reason, and Fe(CO)4 with H2, which changes spin, 20,000 times too fast. Its 20 activation energies are off by 7 kJ/mol (42%), which missed. In that order CCSD(T), which lacks that Ti case, is off by 6%, 16%, elevenfold, eightfold and 21%. Four more cases have no calculated rate. Nearly all the rates are of silanes and germanes, and none is of Mo, W, Ru, Rh or Ir, nor of an exchange between centres, a silylation, an addition to an oxo or a transfer of O.", "In 47 random cases with a rate, most of them small, a separate search from other random starts gave one over ten times higher in 1 (2%), by 300,000 times, and over ten times lower in 2.", "DFT refines only the potential's lowest saddle for a stage, unless that fails. ", "No site's model was checked against a measurement on a surface. So a small difference between two sites may be chance."], "molecules": {"Si(CH3)3(N(CH3)2)": {"spin": "singlet", "reacting_bonds": ["Si–N 1.74 Å, order 1.07"], "charges_e": ["Si +0.41"], "dipole_D": 0.31, "symmetry_number": 1}, "Si(O)(OSiH3)2": {"spin": "singlet", "dipole_D": 2.97, "symmetry_number": 2}, "Si(CH3)3(OSi(OSiH3)2(N(CH3)2))": {"spin": "singlet", "reacting_bonds": ["Si–O 1.66 Å, order 1.05", "Si–N 1.69 Å, order 1.22"], "charges_e": ["Si +0.46", "Si +0.57"], "dipole_D": 1.61, "symmetry_number": 1}}, "the_parted_bond_in_the_product": "Si–N 3.76 Å, order 0.00", "reaction_enthalpy_at_298_K_kJ_mol": {"ωB97M-V": -334.4, "PW6B95-D3(BJ)": -333.3, "PBE0-D3(BJ)": -335.8, "r²SCAN-D4": -331.7, "range": "4.1 kJ/mol, 1% of their mean size", "signs": "agree"}, "of_which_zero_point_kJ_mol": 8.1, "reaction_entropy_at_298_K_J_mol_K": -187.7, "ωB97M-V_reaction_free_energy_at_1_bar_kJ_mol": {"100 °C": -263.7, "200 °C": -244.0, "300 °C": -224.4, "400 °C": -204.9}, "paths": [{"whole_spin": "singlet", "tries": 88, "path": "The lowest found. A lower one may exist.", "stages": [{"no_barrier": "On the potential the free reactants can fall together into the product with no barrier. ωB97X-D3(BJ) single points at 24 places on that approach, from +3 to -351 kJ/mol over those molecules in their lowest spins, show none over 4 kJ/mol, though one between two of them wouldn't show, and that functional and basis tend to bind more than ωB97M-V does."}], "lowest_complexes_found": [{"what": "the reactants' complex", "enthalpy_over_the_free_reactants_at_298_K_kJ_mol": {"ωB97M-V": -178.4, "PW6B95-D3(BJ)": -176.1, "PBE0-D3(BJ)": -175.5, "r²SCAN-D4": -173.9, "range": "4.5 kJ/mol, 3% of their mean size", "signs": "agree"}, "entropy_at_298_K_J_mol_K": -224.0, "parting": ["Si–N 1.86 Å, order 0.76"], "forming": ["Si–O 3.12 Å, order 0.06", "Si–N 1.89 Å, order 0.71"], "charge_on_the_first_reactants_atoms_e": 0.44}]}], "rates": {"no_saddle": "The methods enter only by the reaction's free energy, so their agreement says nothing of the rate's error.", "°C": [100, 200, 300, 400], "log10_rate_constant_cm3_per_molecule_and_s": {"hard spheres": [-9.6, -9.5, -9.5, -9.4]}, "ωB97M-V_log10_chance_per_collision": [0.0, 0.0, 0.0, 0.0], "ωB97M-V_limited_at_300_°C_by": "the reactants' meeting, so this is only a ceiling, and the need to line up can make the real rate far lower"}, "run_times": ["search over shapes, conformers and spins, with the learned potential OrbMol-v2, 2 runs (12 to 22 atoms): 47 to 74 s each on 4 vCPUs (AMD EPYC).", "ωB97X-D3(BJ) relaxations and vibrations, and single points in four functionals, in PySCF, 2 runs (12 to 22 atoms): 532 to 660 s each on 8 vCPUs (AMD EPYC).", "search over shapes, conformers and spins, with the learned potential OrbMol-v2 (34 atoms): 313 s on 16 vCPUs (AMD EPYC).", "ωB97X-D3(BJ) relaxations and vibrations, and single points in four functionals, in PySCF (34 atoms): 2,752 s on 32 vCPUs (AMD EPYC).", "search for a reaction's path, with the learned potential OrbMol-v2 (34 atoms): 674 s on 16 vCPUs (Intel Xeon).", "ωB97X-D3(BJ) single points along a path, in PySCF (34 atoms): 894 s on 32 vCPUs (AMD EPYC).", "ωB97X-D3(BJ) relaxation of a complex, its vibrations, and single points in four functionals, in PySCF (34 atoms): 2,364 s on 32 vCPUs (AMD EPYC)."]}